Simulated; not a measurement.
{"formula": "V7Mo2", "space_group": "C2/m", "property": "magnetic ground state among collinear orders", "method": {"name": "r²SCAN", "program": "dft", "known_error": "On metals of V to Ni other than oxides and halides in our tests, it told rightly whether a magnet has a net moment or is an antiferromagnet in 82 of 96, made strong magnets' net moments 14% too large on average, and gave moments to 13 of 22 that have no magnetic order. Its competing phases and elements may have used any of our builds. Put on one zero, their energies agreed within 0.13 meV per atom in nine of ten, but about one magnetic run in fifty ended in another state."}, "notes": ["The moments are spins alone, and a site's is that within a sphere whose radius is about 0.4 of its atom's shortest bond.", "A label such as V1 counts that element's sites, in the structure's order.", "Moments that are too large can reverse the polarisation's sign, as they do in iron.", "In our tests r²SCAN made most magnetic metals' net moments too large, a few by over half. A weak moment can be several times too large, and even a large one may not be real."], "caution": "Some of these results are doubtful; see the notes after them.", "structure": {"cell": {"a": 9.497, "b": 3.026, "c": 9.058, "beta": 108}, "sites": [["V", "2a", 0, 0, 0], ["V", "4i", 0.0058, 0, 0.336], ["V", "4i", 0.3315, 0, 0.1138], ["V", "4i", 0.3357, 0, 0.4421], ["Mo", "4i", 0.3318, 0, 0.7774]], "relaxed_in": "r²SCAN", "starting_structure": "a guess, made by putting other elements into another crystal's structure, and relaxing or resizing it with learned potentials"}, "values": {"magnetic_order": "ferromagnetic", "kind_of_order_is_decided_in_this_method": false, "net_moment_μB_per_formula_unit": 0.67, "magnetisation_T": 0.063, "site_moments_μB": {"V1": 0.06, "V2": 0.07, "V3": 0.14, "V4": 0.08}, "spin_polarisation_at_fermi_level_percent": -2, "list_of_orders": [{"order": "parallel spins (0.3 μB on V)", "energy_meV_per_magnetic_atom": 0}, {"order": "no moments", "energy_meV_per_magnetic_atom": 0.1}]}, "ground_state": {"method": "r²SCAN", "program": "dft", "energy_above_hull_meV_per_atom": 9}, "notes_on_the_results": {"notes": ["By their coarse meshes of k-points, the list's energies can be several meV off.", "The polarisation is averaged over about 0.1 eV, and is negative since it favours the minority spin.", "The magnetic order is undecided, since the lowest states are too close to rank with confidence. One of them has no moments, and the values are for another. DFT often gives a metal weak moments that the real one lacks, so this one's may not be real.", "This is the lowest state found from 12 collinear starts. The list's distances and energies, per magnetic atom, are from rougher runs with fewer k-points, on the structure relaxed from parallel spins. With the two compared states relaxed and with the full k-points, the best other state lies 0.1 meV per magnetic atom higher. The atoms that count as magnetic here are 4/7 of the V."]}}